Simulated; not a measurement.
{"property": "how strain changes a point defect's energies", "host": "4H-SiC", "formula": "SiC", "defect": "P on a site of C paired with an interstitial F", "symbol": "P_C–F_i", "method": "Plane-wave PAW DFT, in a supercell of 160 sites with one k-point away from Γ, Gaussian smearing of 0.01 eV and no symmetry, at 0 K and without vibrations, dispersion or spin–orbit coupling. Each charge starts from its own lowest site, structure and spin, which a search of many sites, rebonded shapes and random moves had found in r²SCAN and HSE06, without strain and with an older build. HSE06 relaxed the atoms to 0.005 eV/Å without strain, and to 0.01 at each strain of the series. DD-r²SCAN and r²SCAN each moved the atoms again, without strain. Each method has its own lattice and elastic constants, and its cutoff's middle is 510 eV in HSE06, 570 eV in DD-r²SCAN and 570 eV in r²SCAN. DD-r²SCAN is a dielectric-dependent global hybrid on r²SCAN, whose 15.1% of exact exchange is the inverse of r²SCAN's optical permittivity. G₀W₀ gives only the slope of the host's gap, on r²SCAN's orbitals and lattice and among 6×6×2 k-points. Each relaxed cell was searched for lower electronic states. A strained one starts from the unstrained structure and magnetic order, so another form may come lower under strain. Dipoles come from the stress less the perfect supercell's, averaged over the defect's own symmetry.", "known_error": "Against measurements, and as a share of their mean size, HSE06 missed the volumes of 12 dopants in Si, Ge, GaAs and diamond by 20% on average, the pressure shifts of 16 levels in Si, Ge, GaAs and InP by 19%, and the traceless dipoles of 6 defects in Si and diamond by 26%, with every clear sign right. Most of those levels' shifts are largely the band's own. No other host was checked, and so no oxide or nitride.", "definitions": "Strain and stress are positive in tension. The conventional cell's a lies along x and its b in the plane of x and y, and tensors are listed as xx, yy, zz, yz, xz and xy. The elastic dipole is minus the formation energy's slope in the strain, with the atoms' chemical potentials fixed. The relaxation volume is that energy's slope in the pressure, where 1 Å³ is 6.24 meV/GPa. It's the crystal's change of volume at a fixed number of sites. An atom's listed neighbours are only its nearest, and may leave out bonds that are over about a tenth longer. Under biaxial strain the crystal is a film on the named plane with a free face, and under uniaxial stress a bar along the named direction with free sides, both by linear elasticity. Slopes are for the printed orientation under each equivalent plane or direction. The series takes at each sign the one that lowers the energy most, as if the defect could turn. The values hold only for the printed form and its copies under the host's symmetry. Any form on an unlike site or along an unlike bond (basal instead of along c, or the reverse) wasn't strained, though it can lie close in energy and have slopes of the other sign.", "notes": ["By the search it can also take the charge +2, at which it wasn't strained."], "host_crystal": {"space_group": "P6_3mc", "a_b_c_Å": {"HSE06": [3.073, 3.073, 10.056], "DD-r²SCAN": [3.069, 3.069, 10.048], "r²SCAN": [3.078, 3.078, 10.077]}, "volume_per_atom_Å3": {"HSE06": 10.28, "DD-r²SCAN": 10.25, "r²SCAN": 10.33}, "bulk_modulus_GPa": {"HSE06": 232, "DD-r²SCAN": 235, "r²SCAN": 227}, "elastic_constants_in_HSE06_GPa": {"C11": 528, "C12": 115, "C13": 57, "C33": 577, "C44": 171, "C66": 207}, "band_gap_eV": {"HSE06": 3.15, "DD-r²SCAN": 3.51, "r²SCAN": 2.61}, "gap_under_pressure_meV_per_GPa": {"HSE06": 2.3, "DD-r²SCAN": 3.0, "r²SCAN": 2.3, "G₀W₀": 4.4}}, "states": [{"charge": 0, "net_spin_μB": 0, "structure_in_HSE06": {"point_group_within_0.1_Å": "m", "in_words": "One P has 4 Si at 2.10 to 2.18 Å and 1 F at 2.24 Å, and lies on a site of C, which in the perfect crystal has 4 neighbours at a mean 1.88 Å. One F lies between the sites, with 3 Si at 1.87 to 2.00 Å and 1 P at 2.24 Å. The host's other largest moves are Si by 0.31 Å.", "nearest_atoms_Å": ["P 0.00 -0.93 0.62", "F 0.00 0.93 -0.62", "Si -1.51 1.80 -1.30", "Si 1.51 1.81 -1.30", "Si 0.00 -0.85 -1.55", "Si 0.00 -2.90 1.34", "Si -1.74 0.16 1.30", "Si 1.75 0.17 1.30"]}, "Bader_charges_and_volumes_in_HSE06": "P -2.04 e and 20.3 Å³; F -0.97 e and 7.5 Å³; the perfect host's C -2.86 e and 16.3 Å³; the perfect host's Si +2.86 e and 4.3 Å³", "elastic_dipole_eV": {"HSE06": [27.1, 28.7, 29.5, 0.4, 0.0, 0.0], "DD-r²SCAN": [27.5, 29.4, 30.2, 0.4, 0.0, 0.0], "r²SCAN": [27.1, 28.9, 29.6, 0.4, 0.0, 0.0]}, "relaxation_volume_Å3": {"HSE06": 19.6, "DD-r²SCAN": 19.8, "r²SCAN": 20.1}, "slopes_of_the_formation_energy": {"meV_per_%_of_biaxial_strain": {"(0 0 1)": {"HSE06": -499, "DD-r²SCAN": -514, "r²SCAN": -507}}, "meV_per_%_of_strain_under_uniaxial_stress": {"[1 0 0]": {"HSE06": -187, "DD-r²SCAN": -194, "r²SCAN": -192}, "[1 1 0], [0 1 0]": {"HSE06": -203, "DD-r²SCAN": -211, "r²SCAN": -208}}}}], "agreement_of_the_methods": "Each of the defect's volumes and slopes has 3 methods. Of the 4 that aren't close to zero, they agree on every sign, and their range is a median 3% of the largest size.", "series_in_HSE06": {"hydrostatic_pressure": {"volume_change_%": [-1.5, 0.0, 1.5], "pressure_GPa": [3.6, 0.0, -3.38], "band_gap_eV": [3.153, 3.146, 3.138], "charge_0": {"change_in_formation_energy_meV": [433, 0, -420], "mean_distance_from_P_to_its_4_nearest_Si_Å": [2.144, 2.153, 2.162], "mean_distance_from_F_to_its_3_nearest_Si_Å": [1.91, 1.917, 1.925]}}, "biaxial_strain_on_(0 0 1)": {"strain_%": [-2.0, -1.0, 0.0, 1.0, 2.0], "stress_GPa": [-13.7, -6.58, 0.0, 6.06, 11.62], "volume_change_per_unit_strain": 1.8, "band_gap_eV": [2.986, 3.073, 3.146, 3.145, 3.042], "charge_0": {"change_in_formation_energy_meV": [1021, 505, 0, -493, -974], "mean_distance_from_P_to_its_4_nearest_Si_Å": [2.133, 2.143, 2.153, 2.164, 2.174], "mean_distance_from_F_to_its_3_nearest_Si_Å": [1.894, 1.906, 1.917, 1.928, 1.939]}}, "uniaxial_stress_along_[1 0 0]_unless_another_is_named": {"strain_%": [-1.0, 0.0, 1.0], "stress_GPa": [-5.12, 0.0, 4.87], "volume_change_per_unit_strain": 0.71, "band_gap_eV": [3.04, 3.146, 3.069], "charge_0": {"direction": ["[1 0 0]", null, "[1 1 0]"], "change_in_formation_energy_meV": [188, 0, -200], "mean_distance_from_P_to_its_4_nearest_Si_Å": [2.15, 2.153, 2.158], "mean_distance_from_F_to_its_3_nearest_Si_Å": [1.912, 1.917, 1.921]}}}, "run_times": ["HSE06 relaxation and search for lower states of the perfect supercell, in the DFT code (160 atoms): 21 s on one H100.", "HSE06 relaxation and search for lower states, in the DFT code (161 atoms): 24 s on one H100.", "HSE06 relaxations and searches for lower states under strain of the perfect supercell, in the DFT code, 4 runs (160 atoms): 33 to 60 s each on one H200.", "HSE06 relaxations and searches for lower states under strain, in the DFT code (161 atoms): 206 s on one H100.", "DD-r²SCAN relaxation and search for lower states of the perfect supercell, in the DFT code (160 atoms): 26 s on one H100.", "DD-r²SCAN relaxation and search for lower states, in the DFT code (161 atoms): 30 s on one H100.", "r²SCAN relaxation and search for lower states of the perfect supercell, in the DFT code (160 atoms): 89 s on 8 vCPUs (AMD EPYC).", "r²SCAN relaxation and search for lower states, in the DFT code (161 atoms): 383 s on 8 vCPUs (Intel Xeon)."]}